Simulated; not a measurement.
{"formula": "Zr2Mn3Sn", "space_group": "P6_3/mmc", "property": "Bader charges", "method": {"name": "r²SCAN, with Bader's analysis of the density", "program": "our DFT code", "known_error": "In our tests on over 100 crystals, our DFT code's and VASP's mean charges of an element differed by 0.01 e in the median, and by about 0.3 e at most, in perchlorates, where our DFT code's match a calculation with all the electrons."}, "notes": ["A Bader charge is not an oxidation state: in a salt it's usually smaller, and in an alloy it also counts how the atoms share the space.", "Our own script averages the atoms' charges, and gives any maximum of the density on a bond between two like atoms of a non-metal or metalloid to those atoms.", "Electrons between the atoms, as in an electride, count as an atom's unless the density has a maximum there.", "The values leave out spin–orbit coupling.", "The remaining notes are on the crystal's structure and ground state.", "r²SCAN can give a metal moments that are too large, or that the real one lacks, and can choose the wrong order.", "r²SCAN's large moments on Mn made several metals' volumes over 5% too large in our tests."], "caution": "The crystal's structure or ground state is in some doubt; see the notes after the results.", "values": {"mean_charges_e": {"Zr": 1.14, "Mn": -0.37, "Sn": -1.17}, "mean_basin_volumes_Å3": {"Zr": 17.3, "Mn": 17.1, "Sn": 24.6}}, "structure": {"cell": {"a": 5.441, "c": 8.61}, "sites": [["Zr", "4f", "1/3", "2/3", 0.0549], ["Mn", "6h", 0.8244, 0.6488, 0.25], ["Sn", "2a", 0, 0, 0]], "relaxed_in": "r²SCAN", "starting_structure": "a guess, made by putting other elements into a known structure and scaling its cell"}, "ground_state": {"method": "r²SCAN", "program": "our DFT code", "energy_above_hull_meV_per_atom": 18, "magnetic_order": "antiferromagnetic"}, "notes_on_the_results": {"notes": ["The remaining notes are on the crystal's structure and ground state.", "In its magnetic order, a distortion shifts atoms by up to 0.04 Å, which is averaged out in the structure that is given."]}, "run_times": {"this_property": ["Our DFT code, r²SCAN single point with Bader charges (24 atoms, 224 k-points, spin-polarised): 1.8 min on 16 vCPUs (Intel Xeon)."]}}